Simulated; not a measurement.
{"material": "Fm-3m Ni(100) on Cmc2₁ Bi₂SiO₅(100)", "family": "metals on semiconductors and insulators", "design": {"substrate": "Bi2SiO5", "film": "Ni", "fit": 1}, "method": "One abrupt interface between two stoichiometric slabs in vacuum, at 0 K, with the film strained to the substrate. Indices are on the axes of each space group's standard setting. Each crystal was relaxed beforehand in r²SCAN+rVV10 in VASP. The learned potential PET-MAD ranked its faces and endings, and with D3 chose the arrangement, and but for magnetic metals and some other magnets set the film's thinning and inner displacements and each slab's far face, which DFT holds as they are. r²SCAN+rVV10 in our DFT code (PAW, 480 eV, dipole correction) relaxed up to 6 Å on each side of the interface, and the same atoms of each slab alone, for up to three pairs of endings. The values are those of the pair with the highest work of separation less the cost of its two cuts, which is the potential's less what the bare slabs gain in DFT. That pair's bare substrate is then looked up in a table, made once beforehand, of the slabs that this library's calculations relaxed for the same cut of that face. The lowest in the same cell and on the same k-mesh is taken, unless one on another mesh, or in a smaller cell that tiles this one, is clearly lower. Any with more paired anions is passed over. The table's slab is run as it stands, in this cell and on this k-mesh, and here it's 0.13 J/m² lower than the search's own. So the work of separation, the substrate's bare levels and the dipole are that slab's. The bare film is the search's own, and may not be its lowest. The field that carries the joined cell's band edges to the interface is still fitted with the search's own slab. Band edges are those of the unstrained bulk crystals in HSE06, plus any spin–orbit shift, lined up by the atoms' potentials in each slab's middle, and followed to the interface along any field there. The spin–orbit shifts of Bi₂SiO₅ are HSE06's own, on that build. They're how far the whole zone's edges move, against the mean potential, when the coupling is turned on.", "check_against_measurements": {"summary": "The barriers were compared with published measurements on 249 pairs, whatever face was measured and with a pair's two barriers related by its measured gap, and were 0.45 eV off for electrons and 0.53 for holes (root mean square), with the largest misses on wide gaps. Their differences between two substrates under one metal beat predicting none, though for electrons only narrowly without the gaps of over 5 eV, but those between two metals on one substrate didn't: they were 0.44 eV off against 0.38, though 70% of those measured at 0.2 eV or more had the right sign. The works were compared with those of 62 pairs, mostly from liquid drops on ceramics or glass and then raised by 28% (the median by which the solid metals' calculated surface energies exceed their liquids' measured surface tensions), and were 0.76 J/m² too high on average, most of all on nitrides, SiC and diamond, and their differences were worse than predicting none (1.04 against 0.54 J/m²). The dipole is unchecked. Where two metals' barriers were calculated to differ by 0.65 eV or more, the measured difference was typically a third of that, so a ranking of metals is the calculation's, and may not hold in real contacts. The 25 electron barriers that were calculated at 0.6 eV or less, with 1.5 eV or more for holes, were 0.5 eV too low on average. About a fifth of the library was added after this comparison: most of its magnets, ordered alloys and semimetals, every crystal of over 24 atoms, and those with Pr, Nd or a noble gas. Eleven electron barriers with those metals, seven of them Cr's, were then 0.77 eV off, or 0.43 without Cr on BN, which was 2.2 eV too low. Three more were stopped unfinished.", "properties": {"electron barrier": {"bar": "missed, with an error in a change of substrate of 0.63 eV, against a bar of 0.40 and 1.31 for predicting no change", "least_change_taken_as_resolved": "0.65 eV"}, "hole barrier": {"bar": "missed, with an error in a change of substrate of 0.80 eV, against a bar of 0.40 and 1.71 for predicting no change", "least_change_taken_as_resolved": "0.8 eV"}}, "failed": {"a barrier's change between two metals on one substrate": "an error of 0.44 eV, against a bar of 0.40 and 0.38 for predicting no change", "work of separation": "an error in a change of 1.04 J/m², against a bar of 0.45 and 0.54 for predicting no change"}}, "known_limit": "Against measurements of liquid metals on crystals with a gap, this method's works of separation did worse than predicting no change. They are those of ideal, clean faces, and can be many times the measured ones, above all on diamond, SiC and nitrides. Our DFT code often warns that a k-mesh, which is shifted off Γ, lacks the crystal's symmetry. For 107 bulk crystals with that warning, the HSE06 gaps were within 0.1 eV of VASP's. Its effect on the slabs is untested.", "warnings": ["Nothing tests how far the two crystals would react in time, or whether this interface could be grown. Other faces, endings or oxygen contents can give very different values."], "caution": "Some of these results are doubtful; see the notes after them.", "substrate": {"formula": "Bi2SiO5", "space_group": "Cmc2_1", "lattice_lengths_A": [15.134, 5.467, 5.31], "face": "(100)", "cells_in_the_ending": 1, "outer_planes_before_relaxing": "O₂, Bi₂ at 1.3 Å, O₂ at 2.4 Å (the cut goes through a plane of O₄, and leaves it partly filled, with O₂)", "on_the_relaxed_bare_face": "each element's outermost atom lies at a depth of 0.0 Å for O, 0.4 Å for Bi and 3.7 Å for Si", "hse06_gap_eV": 3.65, "r2scan_rvv10_gap_without_spin_orbit_coupling_eV": 3.26, "spin_orbit_coupling_included": true, "bare_ionisation_energy_eV": null, "bare_electron_affinity_eV": null}, "film": {"formula": "Ni", "space_group": "Fm-3m", "lattice_lengths_A": [3.469, 3.469, 3.469], "face": "(100)", "cells_in_the_ending": 1, "outer_planes_before_relaxing": "Ni, Ni at 1.7 Å", "note": "The lattice lengths are the unstrained crystal's, and the bare levels the strained film's.", "bare_work_function_eV": 5.09}, "fit": "5 cells of Ni(100) on 1 of Bi₂SiO₅(100), with [031] along [001], in 29.0 Å² and 83 atoms; the film is strained by −0.3% and −3.2% in the plane and +1.9% along its normal", "values": {"electron_barrier_eV": 1.23, "hole_barrier_eV": 2.42, "work_of_separation_J_per_m2": 2.02, "shortest_distance_across_A": 1.94, "interface_dipole_eV": null}, "standard_errors": {}, "definitions": {"electron_barrier_eV": "The substrate's conduction edge less the Fermi level.", "hole_barrier_eV": "The Fermi level less the substrate's valence edge.", "work_of_separation_J_per_m2": "The energy to part the interface into two relaxed slabs, with the film still strained.", "shortest_distance_across_A": "The shortest distance between an atom of the substrate and one of the film.", "interface_dipole_eV": "How far joining raises the film's levels against the substrate's, from where a common vacuum level puts them."}, "search": ["the learned potential PET-MAD, with D3's dispersion, relaxed 32 placings, and has a work of separation of 2.11 J/m² for this one, against its own bare slabs", "Bi₂SiO₅ ends, before relaxing and in one cell of its face, in O₂, Bi₂ at 1.3 Å, O₂ at 2.4 Å (the cut goes through a plane of O₄, and leaves it partly filled, with O₂)", "in the search, ferromagnetic Ni kept its bulk's structure throughout"], "other_endings": [], "bonding": "shortest distance across 1.94 Å (Ni–O, the film's atom first); contacts within 1.17 times their covalent radii and 0.7 Å of both atoms' shortest: Ni–O 17.2 per nm² at 1.94–2.00 Å, Ni–Bi 6.9 per nm² at 2.52–2.56 Å", "structure": {"cell_A": [[5.31, 0.0, 0.0], [0.0, 5.467, 0.0], [0.0, 0.0, 48.0]], "symbols": "O O Bi Bi O O Si Si O O O O Bi Bi O O O O Bi Bi O O Si Si O O O O Bi Bi O O O O Bi Bi O O Si Si O O O O Bi Bi O O Ni Ni Ni Ni Ni Ni Ni Ni Ni Ni Ni Ni Ni Ni Ni Ni Ni Ni Ni Ni Ni Ni Ni Ni Ni Ni Ni Ni Ni Ni Ni Ni Ni Ni Ni", "substrate_atoms": 48, "positions_from_the_learned_potential_A": [[1.68, 4.93, 6.68], [4.33, 0.54, 6.68], [5.23, 4.47, 7.66], [2.58, 1.0, 7.67], [3.15, 4.85, 9.1], [0.5, 0.62, 9.1], [0.27, 1.76, 10.22], [2.92, 3.71, 10.22], [4.14, 2.57, 10.01], [1.48, 2.9, 10.01], [0.34, 1.19, 11.73], [2.99, 4.29, 11.72], [2.68, 1.21, 12.74], [0.02, 4.26, 12.74], [4.11, 0.05, 14.02], [1.45, 5.41, 14.02], [1.45, 2.68, 14.03], [4.11, 2.79, 14.03], [0.02, 1.52, 15.32], [2.68, 3.94, 15.32], [3.05, 1.78, 16.42], [0.39, 3.68, 16.42], [0.28, 4.49, 17.81], [2.94, 0.98, 17.81], [4.18, 5.34, 17.81], [1.52, 0.13, 17.81], [0.39, 3.68, 19.2], [3.05, 1.78, 19.2], [2.68, 3.94, 20.31], [0.02, 1.52, 20.31], [4.11, 2.79, 21.59], [1.45, 2.68, 21.59], [1.45, 5.41, 21.6], [4.11, 0.05, 21.6], [0.02, 4.26, 22.88], [2.68, 1.21, 22.88], [3.0, 4.47, 23.91], [0.49, 0.94, 24.13], [0.28, 1.83, 25.44], [2.94, 3.74, 25.33], [4.15, 2.61, 25.31], [1.47, 2.99, 25.5], [0.29, 1.12, 26.89], [3.19, 4.66, 26.63], [2.82, 2.16, 28.54], [5.08, 4.71, 27.73], [3.8, 0.24, 29.12], [1.09, 0.03, 29.77], [3.78, 2.84, 41.32], [3.25, 1.2, 39.56], [3.78, 2.84, 37.79], [3.25, 1.2, 36.02], [3.78, 2.84, 34.25], [3.25, 1.2, 32.48], [3.78, 2.84, 30.71], [4.84, 0.65, 41.32], [4.31, 4.48, 39.56], [4.84, 0.65, 37.79], [4.31, 4.48, 36.02], [4.84, 0.65, 34.25], [4.31, 4.48, 32.48], [4.84, 0.65, 30.71], [1.65, 1.74, 41.32], [1.12, 0.1, 39.56], [1.65, 1.74, 37.79], [1.12, 0.1, 36.02], [1.65, 1.74, 34.25], [1.12, 0.1, 32.48], [1.65, 1.74, 30.71], [2.71, 5.02, 41.32], [2.18, 3.38, 39.56], [2.71, 5.02, 37.79], [2.18, 3.38, 36.02], [2.71, 5.02, 34.25], [2.18, 3.38, 32.48], [2.71, 5.02, 30.71], [0.59, 3.93, 41.32], [0.06, 2.29, 39.56], [0.59, 3.93, 37.79], [0.06, 2.29, 36.02], [0.59, 3.93, 34.25], [0.06, 2.29, 32.48], [0.59, 3.93, 30.71]], "relaxed_positions_A": [[1.68, 4.93, 6.68], [4.33, 0.54, 6.68], [5.23, 4.47, 7.66], [2.58, 1.0, 7.67], [3.15, 4.85, 9.1], [0.5, 0.62, 9.1], [0.27, 1.76, 10.22], [2.92, 3.71, 10.22], [4.14, 2.57, 10.01], [1.48, 2.9, 10.01], [0.34, 1.19, 11.73], [2.99, 4.29, 11.72], [2.68, 1.21, 12.74], [0.02, 4.26, 12.74], [4.11, 0.05, 14.02], [1.45, 5.41, 14.02], [1.45, 2.68, 14.03], [4.11, 2.79, 14.03], [0.02, 1.52, 15.32], [2.68, 3.94, 15.32], [3.05, 1.78, 16.42], [0.39, 3.68, 16.42], [0.28, 4.49, 17.81], [2.94, 0.98, 17.81], [4.18, 5.34, 17.81], [1.52, 0.13, 17.81], [0.39, 3.68, 19.2], [3.05, 1.78, 19.2], [2.68, 3.94, 20.31], [0.02, 1.52, 20.31], [4.11, 2.79, 21.59], [1.45, 2.68, 21.59], [1.45, 5.41, 21.6], [4.11, 0.05, 21.6], [0.02, 4.26, 22.88], [2.68, 1.21, 22.88], [3.0, 4.49, 23.89], [0.47, 0.92, 24.11], [0.28, 1.84, 25.42], [2.94, 3.75, 25.32], [4.16, 2.63, 25.28], [1.48, 2.98, 25.44], [0.28, 1.16, 26.88], [3.16, 4.66, 26.63], [2.87, 2.18, 28.57], [5.13, 4.73, 27.69], [3.8, 0.23, 29.07], [1.04, -0.09, 29.63], [3.78, 2.83, 41.34], [3.24, 1.19, 39.57], [3.78, 2.83, 37.81], [3.24, 1.19, 36.04], [3.77, 2.84, 34.27], [3.26, 1.18, 32.5], [3.79, 2.84, 30.83], [4.84, 0.65, 41.34], [4.31, 4.47, 39.57], [4.84, 0.65, 37.81], [4.31, 4.47, 36.04], [4.83, 0.64, 34.28], [4.29, 4.49, 32.5], [4.85, 0.69, 30.68], [1.65, 1.74, 41.34], [1.12, 0.1, 39.57], [1.65, 1.74, 37.81], [1.12, 0.1, 36.04], [1.65, 1.74, 34.27], [1.12, 0.1, 32.53], [1.64, 1.75, 30.77], [2.71, 5.02, 41.34], [2.18, 3.38, 39.57], [2.71, 5.02, 37.81], [2.18, 3.38, 36.04], [2.72, 5.02, 34.26], [2.18, 3.38, 32.49], [2.71, 4.98, 30.59], [0.59, 3.93, 41.34], [0.06, 2.29, 39.57], [0.59, 3.93, 37.81], [0.06, 2.29, 36.04], [0.59, 3.93, 34.27], [0.06, 2.29, 32.52], [0.57, 3.88, 30.75]], "largest_force_eV_per_A": 0.032}, "notes_on_the_results": {"warnings": ["Bi₂SiO₅'s bare levels, and so the dipole, are those of its partly filled plane, and may be far from a real surface's. So may the line-up, where the crystals hardly bond.", "The joined cell has rearranged, moving an atom of Bi in Bi₂SiO₅ by 1.2 Å, and another search could end elsewhere.", "The crystals have begun to react or mix, and the values include that. These atoms have lost at least half of their shortest bonds to their own crystal, and are bonded to the other: 1 Bi of Bi₂SiO₅ (from O to Ni) and 1 O of Bi₂SiO₅ (from Bi to Ni).", "Alone, the slab of Bi₂SiO₅ has rearranged, moving an atom of Bi by 2.3 Å. Its bare levels are that slab's, and the work is measured against it.", "The method joins the film to the table's slab again only where under 0.5 J/m² of work is left, so this joined cell is the search's own, and may not be the lowest. A lower one would have a higher work, and could have another line-up and dipole.", "The comparison with measurements had each search's own bare slabs and joined cell, so it doesn't test a work that is found this way.", "The comparison with measurements had no search of the whole zone, and took every spin–orbit shift from r²SCAN, so it doesn't test how the edges of Bi₂SiO₅ are found here."], "why_null": "Values of bare_ionisation_energy_eV, bare_electron_affinity_eV and interface_dipole_eV that aren't known to be sound are left out."}, "run_times": ["structure search with the learned potential PET-MAD and D3 (83 atoms): 240 s on 16 vCPUs (AMD EPYC).", "r²SCAN+rVV10 potentials and edges of a bulk crystal in our DFT code (16 atoms): 6 s on 16 vCPUs (AMD EPYC).", "HSE06 band edges of a bulk crystal in our DFT code (16 atoms): 21 s on 16 vCPUs (AMD EPYC).", "r²SCAN+rVV10 relaxation of a slab in our DFT code, 3 runs (35 to 83 atoms): 59 to 858 s each on 16 vCPUs (AMD EPYC, Intel Xeon).", "r²SCAN+rVV10 single point of a slab in our DFT code, 3 runs (35 to 83 atoms): 34 to 593 s each on 16 vCPUs (AMD EPYC, Intel Xeon).", "r²SCAN+rVV10 single point of the table's slab in our DFT code (48 atoms): 32 s on 16 vCPUs (AMD EPYC).", "HSE06 band edges of Bi₂SiO₅, at listed points and over the zone, in our DFT code (16 atoms): 19 s on 16 vCPUs (AMD EPYC).", "HSE06 band edges of Bi₂SiO₅ over the zone, without and with spin–orbit coupling, each started from r²SCAN, in our DFT code (16 atoms): 125 s on 16 vCPUs (Intel Xeon)."]}